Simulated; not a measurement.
{"material": "I-42d SiO₂(001) on P-4m2 Ga₂AsP(001) [zincblende (100)]", "family": "junctions of semiconductors and insulators", "design": {"substrate": "Ga2AsP", "film": "SiO2 I-42d", "fit": 1}, "method": "One abrupt interface between two stoichiometric slabs in vacuum, at 0 K, with the film strained to the substrate. Indices are on the axes of each space group's standard setting. Each crystal was relaxed beforehand in r²SCAN+rVV10 in VASP. The learned potential PET-MAD ranked its faces and endings, and with D3 chose the arrangement, and but for magnetic metals and some other magnets set the film's thinning and inner displacements and each slab's far face, which DFT holds as they are. r²SCAN+rVV10 in our DFT code (PAW, 480 eV, dipole correction) relaxed up to 6 Å on each side of the interface, and the same atoms of each slab alone, for up to three pairs of endings. The values are those of the pair with the highest work of separation less the cost of its two cuts, which is the potential's less what the bare slabs gain in DFT. Band edges are those of the unstrained bulk crystals in HSE06, plus any spin–orbit shift from r²SCAN in VASP, lined up by the atoms' potentials in each slab's middle, and followed to the interface along any field there.", "check_against_measurements": {"summary": "The valence offsets were compared with published measurements on 103 pairs, whatever face was measured, and the conduction offsets on 40, many of them derived from measured gaps. They were 0.91 and 0.93 eV off (root mean square). Half of the valence offsets were within 0.38 eV, but 19 missed by over 1 eV, and the worst by 3.9 eV. Sorted afterwards, those with a face that is said to be made neutral by a partly filled plane, or with a warning of a field, did no better than predicting no change, and those with a gap of over 6 eV were about 1.2 eV off. The work and the dipole are unchecked. About a fifth of the library was added after this comparison: most of its magnets, ordered alloys and semimetals, every crystal of over 24 atoms, and those with Pr, Nd or a noble gas.", "properties": {"valence offset": {"bar": "missed, with a mean error in a change of 0.92 eV, against a bar of 0.35 and 1.76 for predicting no change", "least_change_taken_as_resolved": "0.95 eV"}, "conduction offset": {"bar": "missed, with a mean error in a change of 0.70 eV, against a bar of 0.35 and 1.42 for predicting no change", "least_change_taken_as_resolved": "0.95 eV"}}}, "warnings": ["Under this face, Ga₂AsP's ordered cell has planes with unlike shares of As and P, where a random alloy's are alike. So its bare levels and the values belong to this ordering and ending, and needn't be the alloy's.", "Ga₂AsP is a small ordered cell, which stands for a crystal whose mixed atoms are usually disordered. Its gap and band edges may differ from a random one's by a few tenths of an eV.", "Nothing tests how far the two crystals would react in time, or whether this interface could be grown. Other faces, endings or oxygen contents can give very different values."], "caution": "Some of these results are doubtful; see the notes after them.", "substrate": {"formula": "Ga2AsP", "space_group": "P-4m2", "lattice_lengths_A": [3.912, 3.912, 5.561], "face": "(001)", "cells_in_the_ending": 2, "outer_planes_before_relaxing": "Ga, P₂ at 1.3 Å, Ga₂ at 2.7 Å", "on_the_relaxed_bare_face": "each element's outermost atom lies at a depth of 0.0 Å for Ga, 0.2 Å for P and 3.1 Å for As", "hse06_gap_eV": 1.76, "r2scan_rvv10_gap_without_spin_orbit_coupling_eV": 1.45, "spin_orbit_coupling_included": true, "bare_ionisation_energy_eV": 5.08, "bare_electron_affinity_eV": 3.32}, "film": {"formula": "SiO2", "space_group": "I-42d", "lattice_lengths_A": [4.886, 4.886, 7.298], "face": "(001)", "cells_in_the_ending": 1, "outer_planes_before_relaxing": "O, Si at 0.9 Å, O₂ at 1.8 Å, Si at 2.7 Å (the cut goes through a plane of O₂, and leaves it partly filled, with O)", "on_the_relaxed_bare_face": "each element's outermost atom lies at a depth of 0.0 Å for O and 1.2 Å for Si", "note": "The lattice lengths are the unstrained crystal's, and the bare levels the strained film's.", "hse06_gap_eV": 7.83, "r2scan_rvv10_gap_without_spin_orbit_coupling_eV": 6.53, "spin_orbit_coupling_included": false, "bare_ionisation_energy_eV": 10.76, "bare_electron_affinity_eV": 2.94}, "fit": "5 cells of SiO₂(001) on 8 of Ga₂AsP(001), with [120] along [110], in 122.4 Å² and 278 atoms; the film is strained by +1.3% and +1.3% in the plane and −0.8% along its normal", "values": {"valence_offset_eV": -4.63, "conduction_offset_eV": 1.43, "work_of_separation_J_per_m2": 0.76, "shortest_distance_across_A": 1.83, "interface_dipole_eV": 1.05, "alignment": "straddling (type I), with the lower conduction edge in Ga₂AsP and the higher valence edge in Ga₂AsP"}, "standard_errors": {}, "definitions": {"valence_offset_eV": "The film's valence edge less the substrate's.", "conduction_offset_eV": "The film's conduction edge less the substrate's.", "work_of_separation_J_per_m2": "The energy to part the interface into two relaxed slabs, with the film still strained.", "shortest_distance_across_A": "The shortest distance between an atom of the substrate and one of the film.", "interface_dipole_eV": "How far joining raises the film's levels against the substrate's, from where a common vacuum level puts them."}, "search": ["the learned potential PET-MAD, with D3's dispersion, relaxed 32 placings of 2 pairs of endings, and has a work of separation of 0.77 J/m² for this one", "Ga₂AsP(001) is made neutral by a partly filled outer plane, and ends, before relaxing and in 2 cells of its face, in Ga, P₂ at 1.3 Å, Ga₂ at 2.7 Å", "SiO₂ ends, before relaxing and in one cell of its face, in O, Si at 0.9 Å, O₂ at 1.8 Å, Si at 2.7 Å (the cut goes through a plane of O₂, and leaves it partly filled, with O)", "Ga₂AsP's indices are on its ordered cell's axes, and its (001) is the (100) face of its parent zincblende"], "other_endings": ["in the same DFT with Ga₂AsP ending in Ga, As₂ at 1.4 Å, Ga₂ at 2.9 Å, which ranks 0.14 J/m² behind: valence offset −4.81 eV, conduction offset +1.26 eV, dipole +1.02 eV and work of separation 0.62 J/m², with a bare ionisation energy of 4.94 eV for Ga₂AsP and O–Ga nearest across (its joined cell's furthest atom, of O, moved 1.83 Å; less sure, for states deep in a bare slab's gap, a rearranged joined cell and a rearranged bare slab)"], "bonding": "shortest distance across 1.83 Å (O–Ga, the film's atom first); contacts within 1.17 times their covalent radii and 0.7 Å of both atoms' shortest: O–Ga 3.3 per nm² at 1.83–2.02 Å, Si–P 2.5 per nm² at 2.32 Å", "structure": {"cell_A": [[7.824, 7.824, 0.0], [-7.824, 7.824, 0.0], [0.0, 0.0, 51.84]], "symbols": "Ga As As Ga Ga P P Ga Ga As As Ga Ga P P Ga Ga As As Ga Ga P P Ga Ga As As Ga Ga P P Ga Ga As As Ga Ga P P Ga Ga As As Ga Ga P P Ga Ga As As Ga Ga P P Ga Ga As As Ga Ga P P Ga Ga As As Ga Ga P P Ga Ga As As Ga Ga P P Ga Ga As As Ga Ga P P Ga Ga As As Ga Ga P P Ga Ga As As Ga Ga P P Ga Ga As As Ga Ga P P Ga Ga As As Ga Ga P P Ga Ga As As Ga Ga P P Ga O Si O O Si O O Si O O Si O O Si O O Si O O Si O O Si O O Si O O Si O O Si O O Si O O Si O O Si O O Si O O Si O O Si O O Si O O Si O O Si O O Si O O Si O O Si O O Si O O Si O O Si O O Si O O Si O O Si O O Si O O Si O O Si O O Si O O Si O O Si O O Si O O Si O O Si O O Si O O Si O O Si O O Si O O Si O O Si O O Si O O Si O O Si O O Si O O Si O O Si O", "substrate_atoms": 128, "positions_from_the_learned_potential_A": [[-1.96, 3.92, 6.52], [7.5, 7.83, 6.64], [0.32, 3.92, 6.63], [0.0, 5.87, 8.16], [-0.0, 1.96, 8.16], [-5.87, 9.77, 9.54], [1.96, 5.88, 9.53], [1.96, 3.91, 10.87], [-1.96, 3.91, 10.87], [0.0, 0.0, 12.3], [0.0, 3.91, 12.3], [0.0, 5.87, 13.74], [0.0, 1.96, 13.74], [1.96, 1.96, 15.09], [1.96, 5.87, 15.09], [1.96, 3.91, 16.43], [-1.96, 3.91, 16.43], [0.0, 0.0, 17.87], [0.0, 3.91, 17.87], [0.0, 5.87, 19.3], [0.0, 1.96, 19.3], [1.96, 1.96, 20.65], [1.96, 5.87, 20.65], [1.94, 3.92, 21.97], [-2.0, 3.93, 22.01], [-0.02, 15.57, 23.37], [-0.02, 3.88, 23.38], [0.12, 5.81, 24.85], [0.06, 1.87, 24.79], [-5.76, 9.44, 26.04], [1.98, 5.96, 26.25], [1.68, 3.75, 26.5], [-5.87, 7.83, 6.52], [3.59, 11.74, 6.64], [-3.59, 7.83, 6.63], [-3.91, 9.78, 8.16], [-3.91, 5.87, 8.16], [-1.96, 5.86, 9.54], [-1.95, 9.79, 9.53], [-1.96, 7.82, 10.87], [-5.87, 7.82, 10.87], [-3.91, 3.91, 12.3], [-3.91, 7.82, 12.3], [-3.91, 9.78, 13.74], [-3.91, 5.87, 13.74], [-1.96, 5.87, 15.09], [-1.96, 9.78, 15.09], [-1.96, 7.82, 16.43], [-5.87, 7.82, 16.43], [-3.91, 3.91, 17.87], [-3.91, 7.82, 17.87], [-3.91, 9.78, 19.3], [-3.91, 5.87, 19.3], [-1.96, 5.87, 20.65], [-1.96, 9.78, 20.65], [-1.91, 7.82, 21.99], [-5.87, 7.81, 21.99], [-3.94, 3.96, 23.52], [-3.88, 7.81, 23.37], [-3.88, 9.8, 24.72], [-3.91, 5.98, 24.95], [-1.92, 5.82, 26.32], [-2.1, 10.12, 26.2], [-1.59, 8.05, 26.86], [1.96, 7.83, 6.52], [3.59, 3.92, 6.64], [4.23, 7.83, 6.63], [3.91, 9.78, 8.16], [3.91, 5.87, 8.16], [-1.96, 13.69, 9.54], [-1.95, 1.96, 9.53], [5.87, 7.82, 10.87], [1.96, 7.82, 10.87], [3.91, 3.91, 12.3], [3.91, 7.82, 12.3], [3.91, 9.78, 13.74], [3.91, 5.87, 13.74], [-1.96, 13.69, 15.09], [-1.96, 1.96, 15.09], [5.87, 7.82, 16.43], [1.96, 7.82, 16.43], [3.91, 3.91, 17.87], [3.91, 7.82, 17.87], [3.91, 9.78, 19.3], [3.91, 5.87, 19.3], [-1.96, 13.69, 20.65], [-1.96, 1.96, 20.65], [5.85, 7.82, 21.98], [1.97, 7.83, 22.01], [3.9, 3.95, 23.33], [3.91, 7.85, 23.42], [4.14, 9.77, 24.9], [3.88, 5.86, 24.83], [-2.11, 13.48, 26.24], [-1.8, 2.15, 26.22], [6.16, 7.8, 26.82], [-1.96, 11.74, 6.52], [-0.32, 7.83, 6.64], [0.32, 11.74, 6.63], [0.0, 13.7, 8.16], [-0.0, 9.79, 8.16], [1.96, 9.77, 9.54], [-5.87, 5.88, 9.53], [1.96, 11.74, 10.87], [-1.96, 11.74, 10.87], [0.0, 7.82, 12.3], [0.0, 11.74, 12.3], [-0.0, 13.69, 13.74], [-0.0, 9.78, 13.74], [1.96, 9.78, 15.09], [1.96, 13.69, 15.09], [1.96, 11.74, 16.43], [-1.96, 11.74, 16.43], [0.0, 7.82, 17.87], [0.0, 11.74, 17.87], [-0.0, 13.69, 19.3], [-0.0, 9.78, 19.3], [1.96, 9.78, 20.65], [1.96, 13.69, 20.65], [1.98, 11.74, 22.01], [-1.95, 11.74, 21.99], [0.02, 7.83, 23.49], [0.04, 11.72, 23.45], [-0.2, 13.66, 24.88], [-0.14, 9.82, 24.94], [2.32, 9.69, 26.49], [-6.06, 6.06, 26.27], [2.55, 11.91, 27.12], [-3.08, 8.35, 45.32], [-2.13, 7.53, 44.48], [-2.31, 6.0, 44.09], [-5.56, 9.65, 43.64], [2.55, 3.28, 42.97], [-5.36, 6.5, 42.36], [-1.69, 9.7, 41.81], [-2.88, 10.58, 41.17], [-3.84, 9.68, 40.24], [-3.74, 7.05, 40.32], [-3.8, 8.34, 39.35], [-2.46, 8.42, 38.44], [-5.13, 8.24, 38.45], [-1.45, 7.55, 37.54], [-2.32, 6.54, 36.63], [-5.27, 10.13, 36.64], [2.46, 3.64, 35.73], [-5.59, 6.86, 34.83], [-2.0, 9.81, 34.83], [-3.01, 10.68, 33.92], [-3.87, 9.66, 33.04], [-3.63, 7.01, 33.15], [-3.99, 8.28, 32.26], [-3.02, 8.15, 31.0], [-5.52, 8.24, 31.75], [-1.65, 7.44, 30.56], [-2.06, 6.57, 29.24], [-5.23, 10.26, 29.93], [1.69, 3.6, 29.33], [-0.14, 8.45, 27.89], [1.62, 6.79, 45.32], [2.56, 5.97, 44.48], [2.38, 4.43, 44.09], [-0.86, 8.09, 43.64], [-0.58, 9.54, 42.97], [-0.67, 4.93, 42.36], [3.01, 8.14, 41.81], [1.81, 9.02, 41.17], [0.85, 8.11, 40.24], [0.95, 5.49, 40.32], [0.9, 6.77, 39.35], [2.23, 6.86, 38.44], [-0.44, 6.68, 38.45], [3.25, 5.99, 37.54], [2.37, 4.98, 36.63], [-0.58, 8.57, 36.64], [-0.67, 9.9, 35.73], [-0.9, 5.29, 34.83], [2.69, 8.24, 34.83], [1.68, 9.12, 33.92], [0.66, 8.11, 33.17], [1.02, 5.46, 33.07], [0.67, 6.8, 32.26], [1.88, 7.07, 31.22], [-0.81, 6.52, 31.6], [2.94, 6.32, 30.28], [2.07, 5.06, 29.71], [-0.67, 8.7, 30.38], [0.09, 9.4, 29.15], [1.69, 9.42, 29.48], [3.18, 11.48, 45.32], [4.13, 10.66, 44.48], [3.94, 9.13, 44.09], [0.7, 12.78, 43.64], [0.98, 14.23, 42.97], [0.9, 9.63, 42.36], [-3.25, 5.01, 41.81], [-4.45, 5.89, 41.17], [2.42, 12.81, 40.24], [2.52, 10.18, 40.32], [2.46, 11.47, 39.35], [3.8, 11.55, 38.44], [1.13, 11.37, 38.45], [4.81, 10.68, 37.54], [3.94, 9.67, 36.63], [0.99, 13.26, 36.64], [0.9, 14.6, 35.73], [0.67, 9.99, 34.83], [-3.57, 5.11, 34.83], [-4.58, 5.99, 33.92], [2.45, 12.81, 32.95], [2.47, 10.11, 32.92], [2.41, 11.48, 32.04], [3.66, 11.5, 31.01], [1.01, 11.55, 31.24], [4.83, 10.74, 30.2], [4.23, 9.74, 29.07], [0.86, 13.24, 29.18], [0.96, 14.64, 28.34], [-4.08, 4.88, 28.28], [0.05, 2.09, 45.32], [1.0, 1.27, 44.48], [-7.01, 7.56, 44.09], [-2.43, 3.4, 43.64], [-2.15, 4.84, 42.97], [5.59, 8.06, 42.36], [1.44, 3.44, 41.81], [0.25, 4.32, 41.17], [-0.71, 3.42, 40.24], [-0.61, 0.79, 40.32], [-0.67, 2.08, 39.35], [0.67, 2.16, 38.44], [5.82, 9.81, 38.45], [-6.14, 9.12, 37.54], [-7.02, 8.11, 36.63], [-2.14, 3.87, 36.64], [-2.23, 5.21, 35.73], [5.36, 8.42, 34.83], [1.13, 3.55, 34.83], [0.12, 4.42, 33.92], [-0.59, 3.42, 32.86], [-0.6, 0.77, 33.01], [-0.75, 2.04, 32.03], [0.36, 1.89, 30.81], [5.66, 9.87, 31.27], [-6.09, 8.92, 30.42], [-5.98, 7.85, 29.24], [-1.99, 3.98, 29.46], [-2.52, 5.19, 28.48], [0.68, 3.44, 28.16], [-1.51, 13.05, 45.32], [-0.57, 12.23, 44.48], [-0.75, 10.69, 44.09], [3.83, 6.53, 43.64], [4.11, 7.97, 42.97], [-3.79, 11.19, 42.36], [-0.12, 14.4, 41.81], [6.51, 7.45, 41.17], [5.55, 6.55, 40.24], [-2.18, 11.75, 40.32], [-2.23, 13.03, 39.35], [-0.9, 13.12, 38.44], [4.26, 5.11, 38.45], [0.12, 12.25, 37.54], [-0.76, 11.24, 36.63], [4.12, 7.0, 36.64], [4.03, 8.34, 35.73], [-4.03, 11.55, 34.83], [-0.44, 14.5, 34.83], [6.38, 7.55, 33.92], [5.62, 6.54, 32.93], [-2.37, 11.74, 32.85], [-2.35, 13.09, 31.95], [-1.17, 12.94, 30.85], [4.16, 5.62, 31.05], [0.05, 12.19, 30.11], [-0.39, 10.96, 29.13], [3.3, 7.33, 29.06], [2.94, 8.88, 28.62], [7.42, 7.57, 28.13]], "relaxed_positions_A": [[-1.96, 3.92, 6.52], [7.5, 7.83, 6.64], [0.32, 3.92, 6.63], [0.0, 5.87, 8.16], [-0.0, 1.96, 8.16], [-5.87, 9.77, 9.54], [1.96, 5.88, 9.53], [1.96, 3.91, 10.87], [-1.96, 3.91, 10.87], [0.0, 0.0, 12.3], [0.0, 3.91, 12.3], [0.0, 5.87, 13.74], [0.0, 1.96, 13.74], [1.96, 1.96, 15.09], [1.96, 5.87, 15.09], [1.96, 3.91, 16.43], [-1.96, 3.91, 16.43], [0.0, 0.0, 17.87], [0.0, 3.91, 17.87], [0.0, 5.87, 19.3], [0.0, 1.96, 19.3], [1.96, 1.96, 20.65], [1.96, 5.87, 20.65], [1.94, 3.92, 21.96], [-2.0, 3.92, 22.01], [-0.01, 15.59, 23.4], [-0.02, 3.87, 23.39], [0.11, 5.81, 24.84], [0.04, 1.88, 24.83], [-5.75, 9.48, 26.11], [1.96, 6.01, 26.24], [1.68, 3.8, 26.47], [-5.87, 7.83, 6.52], [3.59, 11.74, 6.64], [-3.59, 7.83, 6.63], [-3.91, 9.78, 8.16], [-3.91, 5.87, 8.16], [-1.96, 5.86, 9.54], [-1.95, 9.79, 9.53], [-1.96, 7.82, 10.87], [-5.87, 7.82, 10.87], [-3.91, 3.91, 12.3], [-3.91, 7.82, 12.3], [-3.91, 9.78, 13.74], [-3.91, 5.87, 13.74], [-1.96, 5.87, 15.09], [-1.96, 9.78, 15.09], [-1.96, 7.82, 16.43], [-5.87, 7.82, 16.43], [-3.91, 3.91, 17.87], [-3.91, 7.82, 17.87], [-3.91, 9.78, 19.3], [-3.91, 5.87, 19.3], [-1.96, 5.87, 20.65], [-1.96, 9.78, 20.65], [-1.93, 7.82, 21.98], [-5.87, 7.81, 21.99], [-3.95, 3.95, 23.54], [-3.88, 7.83, 23.38], [-3.89, 9.82, 24.74], [-3.91, 5.99, 24.95], [-1.92, 5.83, 26.33], [-2.11, 10.13, 26.24], [-1.6, 8.05, 26.89], [1.96, 7.83, 6.52], [3.59, 3.92, 6.64], [4.23, 7.83, 6.63], [3.91, 9.78, 8.16], [3.91, 5.87, 8.16], [-1.96, 13.69, 9.54], [-1.95, 1.96, 9.53], [5.87, 7.82, 10.87], [1.96, 7.82, 10.87], [3.91, 3.91, 12.3], [3.91, 7.82, 12.3], [3.91, 9.78, 13.74], [3.91, 5.87, 13.74], [-1.96, 13.69, 15.09], [-1.96, 1.96, 15.09], [5.87, 7.82, 16.43], [1.96, 7.82, 16.43], [3.91, 3.91, 17.87], [3.91, 7.82, 17.87], [3.91, 9.78, 19.3], [3.91, 5.87, 19.3], [-1.96, 13.69, 20.65], [-1.96, 1.96, 20.65], [5.86, 7.82, 21.98], [1.97, 7.83, 22.0], [3.89, 3.95, 23.34], [3.92, 7.86, 23.43], [4.16, 9.77, 24.92], [3.88, 5.88, 24.83], [-2.13, 13.5, 26.29], [-1.8, 2.18, 26.29], [6.14, 7.81, 26.86], [-1.96, 11.74, 6.52], [-0.32, 7.83, 6.64], [0.32, 11.74, 6.63], [0.0, 13.7, 8.16], [-0.0, 9.79, 8.16], [1.96, 9.77, 9.54], [-5.87, 5.88, 9.53], [1.96, 11.74, 10.87], [-1.96, 11.74, 10.87], [0.0, 7.82, 12.3], [0.0, 11.74, 12.3], [0.0, 13.69, 13.74], [0.0, 9.78, 13.74], [1.96, 9.78, 15.09], [1.96, 13.69, 15.09], [1.96, 11.74, 16.43], [-1.96, 11.74, 16.43], [0.0, 7.82, 17.87], [0.0, 11.74, 17.87], [0.0, 13.69, 19.3], [0.0, 9.78, 19.3], [1.96, 9.78, 20.65], [1.96, 13.69, 20.65], [1.98, 11.74, 22.0], [-1.96, 11.74, 21.98], [0.01, 7.83, 23.48], [0.02, 11.74, 23.44], [-0.23, 13.66, 24.9], [-0.2, 9.82, 24.9], [2.33, 9.68, 26.51], [-6.05, 6.03, 26.27], [2.56, 11.89, 27.16], [-3.07, 8.33, 45.31], [-2.12, 7.52, 44.46], [-2.3, 5.98, 44.08], [-5.55, 9.64, 43.63], [2.56, 3.26, 42.96], [-5.35, 6.48, 42.34], [-1.68, 9.69, 41.79], [-2.87, 10.56, 41.16], [-3.83, 9.66, 40.23], [-3.73, 7.04, 40.3], [-3.79, 8.32, 39.34], [-2.45, 8.41, 38.43], [-5.12, 8.23, 38.43], [-1.44, 7.54, 37.53], [-2.31, 6.52, 36.62], [-5.26, 10.12, 36.63], [2.47, 3.62, 35.72], [-5.58, 6.84, 34.81], [-1.99, 9.79, 34.81], [-3.0, 10.67, 33.91], [-3.88, 9.63, 33.06], [-3.63, 7.0, 33.12], [-3.99, 8.28, 32.24], [-3.0, 8.18, 30.99], [-5.52, 8.23, 31.73], [-1.64, 7.45, 30.55], [-2.07, 6.6, 29.24], [-5.3, 10.25, 29.93], [1.76, 3.6, 29.19], [-0.12, 8.43, 27.9], [1.63, 6.77, 45.31], [2.58, 5.95, 44.46], [2.39, 4.41, 44.08], [-0.85, 8.07, 43.63], [-0.57, 9.52, 42.96], [-0.65, 4.92, 42.34], [3.02, 8.12, 41.79], [1.83, 9.0, 41.16], [0.86, 8.1, 40.23], [0.96, 5.47, 40.3], [0.91, 6.75, 39.34], [2.24, 6.84, 38.43], [-0.43, 6.66, 38.43], [3.26, 5.97, 37.53], [2.38, 4.96, 36.62], [-0.57, 8.55, 36.63], [-0.66, 9.88, 35.72], [-0.89, 5.28, 34.81], [2.7, 8.23, 34.81], [1.69, 9.1, 33.91], [0.72, 8.09, 33.12], [1.03, 5.45, 33.08], [0.67, 6.77, 32.21], [1.82, 6.94, 31.1], [-0.83, 6.52, 31.62], [2.99, 6.31, 30.2], [2.33, 5.02, 29.47], [-0.64, 8.69, 30.39], [0.13, 9.38, 29.15], [1.72, 9.39, 29.5], [3.19, 11.46, 45.31], [4.14, 10.65, 44.46], [3.96, 9.11, 44.08], [0.71, 12.77, 43.63], [0.99, 14.22, 42.96], [0.91, 9.61, 42.34], [-3.24, 4.99, 41.79], [-4.43, 5.87, 41.16], [2.43, 12.79, 40.23], [2.53, 10.17, 40.3], [2.47, 11.45, 39.34], [3.81, 11.54, 38.43], [1.14, 11.36, 38.43], [4.82, 10.67, 37.53], [3.95, 9.65, 36.62], [1.0, 13.25, 36.63], [0.91, 14.58, 35.72], [0.68, 9.97, 34.81], [-3.56, 5.1, 34.81], [-4.57, 5.97, 33.91], [2.43, 12.78, 32.98], [2.49, 10.11, 32.92], [2.4, 11.47, 32.03], [3.65, 11.54, 31.02], [1.0, 11.55, 31.25], [4.84, 10.79, 30.21], [4.25, 9.8, 29.08], [0.88, 13.24, 29.19], [0.98, 14.62, 28.31], [-4.07, 4.88, 28.3], [0.06, 2.07, 45.31], [1.01, 1.26, 44.46], [-7.0, 7.54, 44.08], [-2.42, 3.38, 43.63], [-2.14, 4.83, 42.96], [5.61, 8.04, 42.34], [1.45, 3.43, 41.79], [0.26, 4.31, 41.16], [-0.7, 3.4, 40.23], [-0.6, 0.78, 40.3], [-0.66, 2.06, 39.34], [0.68, 2.15, 38.43], [5.83, 9.79, 38.43], [-6.13, 9.1, 37.53], [-7.0, 8.09, 36.62], [-2.13, 3.86, 36.63], [-2.22, 5.19, 35.72], [5.37, 8.41, 34.81], [1.14, 3.53, 34.81], [0.13, 4.41, 33.91], [-0.55, 3.39, 32.84], [-0.6, 0.77, 33.03], [-0.76, 2.01, 32.02], [0.28, 1.74, 30.79], [5.62, 9.89, 31.32], [-6.13, 8.89, 30.39], [-5.94, 7.81, 29.22], [-1.97, 4.03, 29.5], [-2.5, 5.2, 28.48], [0.61, 3.51, 28.15], [-1.5, 13.03, 45.31], [-0.55, 12.21, 44.46], [-0.74, 10.67, 44.08], [3.84, 6.51, 43.63], [4.12, 7.96, 42.96], [-3.78, 11.17, 42.34], [-0.11, 14.38, 41.79], [6.52, 7.43, 41.16], [5.56, 6.53, 40.23], [-2.17, 11.73, 40.3], [-2.22, 13.01, 39.34], [-0.89, 13.1, 38.43], [4.27, 5.1, 38.43], [0.13, 12.23, 37.53], [-0.75, 11.22, 36.62], [4.13, 6.99, 36.63], [4.04, 8.32, 35.72], [-4.02, 11.54, 34.81], [-0.43, 14.49, 34.81], [6.39, 7.54, 33.91], [5.65, 6.5, 32.93], [-2.36, 11.72, 32.84], [-2.34, 13.07, 31.93], [-1.17, 12.91, 30.83], [4.16, 5.65, 31.09], [0.06, 12.17, 30.1], [-0.36, 10.94, 29.12], [3.4, 7.38, 29.06], [2.98, 8.92, 28.61], [7.43, 7.55, 28.13]], "largest_force_eV_per_A": 0.051}, "notes_on_the_results": {"known_limit": "Our DFT code often warns that a k-mesh, which is shifted off Γ, lacks the crystal's symmetry. For 107 bulk crystals with that warning, the HSE06 gaps were within 0.1 eV of VASP's. Its effect on the slabs is untested. ", "warnings": ["Ga₂AsP's bare levels, and so the dipole, are those of its partly filled plane, and may be far from a real surface's. So may the line-up, where the crystals hardly bond.", "Alone, the slab of SiO₂ has states deep in its gap, as a face that isn't fully reconstructed does. Its bare levels, the dipole and the work may therefore be far from a real surface's, and so may the line-up where the crystals hardly bond.", "The joined cell has rearranged, moving an atom of O in SiO₂ by 2.5 Å, and another search could end elsewhere.", "Alone, the slab of SiO₂ has rearranged, moving an atom of O by 2.8 Å. Its bare levels are that slab's, and the work is measured against it."]}, "run_times": ["structure search with the learned potential PET-MAD and D3 (278 atoms): 885 s on 16 vCPUs (AMD EPYC).", "r²SCAN+rVV10 potentials and edges of a bulk crystal in our DFT code, 2 runs (4 to 6 atoms): 6 to 7 s each on 16 vCPUs (AMD EPYC, Intel Xeon).", "HSE06 band edges of a bulk crystal in our DFT code, 2 runs (4 to 6 atoms): 6 to 8 s each on 16 vCPUs (AMD EPYC).", "r²SCAN+rVV10 relaxation of a slab in our DFT code, 5 runs (128 to 278 atoms): 255 to 1,162 s each on 16 vCPUs (AMD EPYC, Intel Xeon).", "r²SCAN+rVV10 single point of a slab in our DFT code, 5 runs (128 to 278 atoms): 60 to 512 s each on 16 vCPUs (AMD EPYC, Intel Xeon)."]}